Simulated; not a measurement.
{"film": "amorphous In–Zn oxide (In:Zn = 1:3)", "defect": "an added N₂ molecule", "series": "N₂ molecules in amorphous In–Zn oxide (In:Zn = 1:3), from site to site", "method": "Plane-wave PAW DFT in our DFT code, at the one k-point (¼, ¼, ¼) and at the film's own fixed lattice. r²SCAN found the structures, with the middle of a smooth cutoff at 330 eV in the searches and then at 540 eV. HSE06, DD-PBE0 and HISS are single points at those structures, at 510 eV. DD-PBE0 has 1/ε∞ = 0.252 of exact exchange, by the film's calculated ε∞, and HISS is a double range-separated hybrid. An even number of electrons was relaxed without spin, and then tested for a lower magnetic state in r²SCAN, but not in the hybrids. \"HSE06, relaxed\" is no single point, but has each structure converged again in HSE06. At each charge DFT relaxed starting structures about the site. Where a first round of those gave a form of the wanted sort, with an even number of electrons, a learned potential proposed more. The lowest form of that sort was taken, which needn't be the lowest in the cell. Where hops were searched, it then settled, step by step, into any lower minimum that it reaches with its charge kept, either over less than 0.2 eV or, if that minimum is no hop away, by a way no higher than its lowest hop. The film wasn't annealed about it. Only whole, neutral N₂ was searched. The first starts lay within about 3.5 Å of the chosen O, and were followed wherever they relaxed to. No dispersion correction was added, which would lower a molecule's energy in the film. Its turning and rattling are treated as harmonic vibrations, which is crude in a wide void. A formation energy counts from the free molecule at rest. The edges are from a 2×2×2 mesh through Γ. Electrons that spread over more than a quarter of the atoms are the band's, and give no value. Atoms' charges and spins, lengths and harmonic wavenumbers are r²SCAN's, the last with all but the defect's own atoms held. A free energy adds the ideal gases, those atoms' modes and an O₂'s spin states, less the chosen O's three modes for each O of the film that those atoms include or replace, and no other change in the film's vibrations or edges. To see whether the glass itself had relaxed, each of r²SCAN's forms was undone and relaxed, which can miss a gain. A form one hop away wasn't, and may include one. It's the end of a hop that was recorded, and others may end lower. In, Ga and Zn count as bonded to O, F or N within 2.65, 2.35 and 2.5 Å, and to Cl within 0.35 more. Two anions are bonded within 2.1 Å, or 2.3 with Cl. A metal's count of O leaves out an added O₂. Its bond to O is broken or made if it passes that length by 0.15 Å on both sides. Coordinates are in Å from the middle of the defect's anions, or from the O that has most of a lone hole, as are a form's distances to the chosen site and to other forms. The film's change leaves out any atom that is added or taken out, with its bonds.", "film's_making": "The film is modelled by 7 cubic, periodic and stoichiometric cells of 153 atoms, with no surface and no hydrogen of their own. A learned potential cooled each from a melt, at 30 K/ps from 1,900 to 700 K, at no pressure. Most compositions were cooled more slowly, but those like this one then tend to crystallise. 3 more of this film's cells were dropped for beginning to crystallise. r²SCAN relaxed the cells to zero pressure, though a cube keeps a shear stress of about 1 GPa, and aged them: it put a vacancy (neutral, and +2) or a proton at each O, or a hydride beside each metal atom, relaxed, undid that and relaxed again, and kept any form that was over 0.04 eV lower with no O–O or metal–metal bond. A wider search can still find lower ones. A sputtered or ALD film isn't made so, and its structure may differ.", "known_errors": "At 30 sites of ten such defects in three compositions, r²SCAN's search was repeated with up to twice the starts and other random shakes. Of their 55 forms, 51 kept their energy within 0.05 eV. The other four differed by 0.3 to 0.5 eV (20 to 35% of r²SCAN's mean gap), two each way, so a search can miss a lower form. In cells four times as large, relaxed again in r²SCAN at the lower cutoff and with no new search, 55 formation energies moved by 0.13 eV, and 39 levels by 0.12 (root mean squares; both about 9% of that gap). Those of charged added O, of two holes and of two trapped electrons moved by up to 0.5. At the same structures, 16 r²SCAN levels differed in VASP by 0.04 eV, and 47 formation energies by 0.08 (root mean squares; 3 and 6% of that gap).", "lab_check": "No energy or level of this defect in an amorphous film was compared with a measurement, so those and their trends with composition are unchecked.", "cell": {"atoms": "In18 Zn54 O81", "side_Å": 12.4, "film's_density_g/cm³": 6.03}, "site": "cell 5, site 95, an O that was chosen beside its cell's widest void", "cell's_gap_eV": {"r²SCAN": 1.01, "HSE06": 2.14, "DD-PBE0": 2.84, "HISS": 3.02, "HSE06, relaxed": 2.17}, "charges": [{"charge": "0", "starting_structures": "27", "it_is": "an N₂ molecule", "bonds": ["N–N at 1.098 Å"], "its_anions": [{"atom": "N", "its_metals_(and_how_many_O_each_has)": "none", "Bader_charge_e": -0.07}, {"atom": "N", "its_metals_(and_how_many_O_each_has)": "Zn at 2.27 Å (4 O)", "Bader_charge_e": -0.07}], "from_the_chosen_site_Å": 2.57, "film's_change": {"furthest_move": "O by 0.96 Å", "move_over_0.5_Å": "4 O and 1 Zn", "bonds_broken": "1 In–O and 2 Zn–O", "bonds_made": "1 In–O and 2 Zn–O"}, "its_own_atoms'_wavenumbers_cm⁻¹": [2326, 283, 250, 181, 160, 120], "formation_energy_eV": {"r²SCAN": 1.08, "HSE06": 1.48, "DD-PBE0": 1.46, "HISS": 1.23, "HSE06, relaxed": 1.48}, "to_add_for_a_free_energy_eV": {"against": "1 bar of N₂"}}], "notes": ["At charge 0, this is the form into which it settled while its hops were searched, 0.14 eV under the first search's lowest in r²SCAN."], "note_on_the_runs": "A run of rough relaxations has up to four, with the time of all and the steps of the longest.", "run_times": ["rough r²SCAN relaxations of a search, in our DFT code, 9 runs (153 to 155 atoms): 65 to 3,083 s each on 4 vCPUs (AMD EPYC, Intel Xeon).", "relaxations with a learned potential, and not DFT (155 atoms): 5 s on one shared H100.", "r²SCAN relaxation and single point, in our DFT code, 5 runs (153 to 155 atoms): 126 to 490 s each on 8 vCPUs (AMD EPYC, Intel Xeon).", "single points in HSE06, DD-PBE0, HISS, with the search for lower states, in our DFT code (155 atoms): 1,067 s on 16 vCPUs (AMD EPYC).", "HSE06 relaxation and single point, in our DFT code (155 atoms): 407 s on 16 vCPUs (AMD EPYC).", "r²SCAN force constants by finite differences, in our DFT code, 3 runs (153 to 155 atoms): 191 to 1,665 s each on 8 vCPUs (AMD EPYC, Intel Xeon).", "the molecule N₂ in each method, with its modes, in our DFT code (2 atoms): 166 s on 8 vCPUs (AMD EPYC).", "single points in HSE06, DD-PBE0, HISS, with the search for lower states, in our DFT code (155 atoms): 51 s on one H100.", "HSE06 relaxation and single point, in our DFT code (155 atoms): 23 s on one H100.", "rough r²SCAN relaxations of a search, in our DFT code (153 atoms): 53 s on 8 vCPUs (AMD EPYC).", "single points in HSE06, DD-PBE0, HISS, with the search for lower states, in our DFT code (153 atoms): 40 s on one H200.", "HSE06 relaxation and single point, in our DFT code (153 atoms): 17 s on one H200.", "single points in r²SCAN, HSE06, DD-PBE0, HISS, with the search for lower states, in our DFT code (153 atoms): 93 s on one H200.", "single points in HSE06, with the search for lower states, in our DFT code (153 atoms): 32 s on one H200."]}